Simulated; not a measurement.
{"series": "Pairs of a vacancy of Ge with a defect on a site of O in rutile GeO2, at the charge -2", "what_changes": "the partner", "about": "These values are gathered from the members' own records, and the series may have further members that aren't given here. A pair of members is compared in the methods that have both. The methods disagree on it if two put it in opposite orders, each by more than any stated margin, and it's otherwise too close to tell if one is within that margin. Signs are counted likewise. A percentage is null where the mean size is within the margin. Agreement between methods doesn't show that they're right.", "quantities": [{"quantity": "the relaxation volume with the Fermi level tied to the valence band's edge, in Å³", "methods_and_checks": ["Plane-wave PAW DFT, from supercells' stresses, with each method on its own lattice. Against measurements, and as a share of their mean size, HSE06 missed the volumes of 12 dopants in Si, Ge, GaAs and diamond by 20% on average, the pressure shifts of 16 levels in Si, Ge, GaAs and InP by 19%, and the traceless dipoles of 6 defects in Si and diamond by 26%, with every clear sign right. Most of those levels' shifts are largely the band's own. No other host was checked, and so no oxide or nitride."], "members": [{"member": "F on a site of O", "HSE06": 6.8, "DD-r²SCAN": 6.0, "HSEsol": 5.8}, {"member": "a vacancy of O", "HSE06": 7.0, "DD-r²SCAN": 6.2, "r²SCAN": 6.5}], "agreement": {"margin": 0.7, "all methods": {"on_each_member's_sign": {"agree": 2, "disagree": 0}, "on_each_pair's_order": {"agree": 0, "disagree": 0, "too_close_to_tell": 1}}, "DD-r²SCAN against HSE06": {"on_each_member's_sign": {"agree": 2, "disagree": 0}, "on_each_pair's_order": {"agree": 0, "disagree": 0, "too_close_to_tell": 1}, "mean_difference": -0.8, "mean_absolute_difference_as_percent_of_the_mean_size": 11.6, "mean_absolute_difference_in_changes_between_members_as_percent_of_their_mean_size": null}}}]}